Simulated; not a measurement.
{"property": "nucleation of a metal on a surface: a small cluster, flat against heaped", "metal": "Al", "atoms": 5, "substrate": "bare RuO₂(110)", "series": ["Al clusters on bare RuO₂(110), by the number of atoms", "Clusters of 5 atoms on bare RuO₂(110), by the metal", "Clusters of 5 Al atoms, by the substrate"], "slab": "The slab was cut from the bulk crystal, with 3 trilayers. The lowest is held at the bulk's places. Its cell has 108 atoms. This slab's lowest state is magnetic in r²SCAN+rVV10, and more weakly so in RPBE, which wasn't checked against a measurement.", "method": "Plane-wave PAW DFT, with a dipole correction, a 3×3 k-mesh and 0.15 eV of Gaussian smearing, from which the energies are extrapolated to none. PBEsol (cutoff 510 eV) chose the structures. r²SCAN+rVV10 (570 eV) and RPBE (510 eV) relaxed those again wherever they give a value, with no wider search. All are on r²SCAN+rVV10's lattice. In the DFT code each final energy had a search for lower electronic states with collinear spins, which doesn't try every magnetic order. There is no spin–orbit, zero-point or thermal term, and no vibrations were calculated. The free atom is in each method's lowest state, which needn't be the real atom's.", "search": "The learned potentials PET-MAD-S v1.6.0 and PET-OMat-S v1.0.0 (with D3) and a third one relaxed 510 random, grown and altered starts, and any that split or came within 4.3 Å of its periodic image was dropped. PBEsol at 450 eV on a 2×2 k-mesh shifted off Γ began to relax 24 of their low structures, and went on with 9, of which 5 had the full settings. A potential also chose some of the relaxations' steps, but every structure here ends on DFT's own forces (at most 0.06 eV/Å, or 0.08 in the other relaxed methods).", "definitions": "A cluster is heaped if an atom sits on top of others, or stands over 1.2 Å above one and clearly further from the slab, so an upright one counts. Any other is called flat, and can be tilted, puckered or even three-dimensional. Either may be a saddle. One under which a bond of the slab has parted counts apart, as reacted. Reactions, alloying and defects weren't searched for. But for their difference, the energies are of the lower of flat and heaped, and a positive binding is a gain.", "known_errors": "This method missed our own marks against measurements. In r²SCAN+rVV10, dimers' binding on metals had a median error of 47% (0.09 eV; always guessing the measured median gives 34%), too strong in 6 of 14, with the right sign in 10 of 11 changes over 0.1 eV. Lone atoms' binding, nearly all on metals, had a median error of 26% (0.53 eV; always guessing the measured median gives 15%), too strong in 21 of 26, with the right sign in 48 of 62 changes over 0.1 eV. Whether the flat cluster of six is the lower gave the observed wetting in 50 of 59 pairs, and wrongly said 'wets' in 9 and 'does not wet' in 0, while guessing that metals alone are wetted gets 50. No nitride, silica or passivated face was among these. A search of twice the effort from another seed, on 25 random pairs of this sort, ended over 0.1 eV lower for 8 of 129 structures and as much higher for 1 (by at most 1.2 eV, or 11% of that one's binding against free atoms). It found 6 forms that the first hadn't, and missed 3. With a denser mesh (and a metal one layer thicker) or a wider sheet, the binding per atom of 12 clusters of four against free atoms moved by at most 0.09 eV (2%). Heaped less flat moved by at most 0.11 eV (10% of its mean size), but for one case whose new search missed the lowest heap, by 2.0 eV.", "doubts": ["Some of these results are doubtful; see the notes after them."], "note": "Its flat form's atoms differ in height by 1.0 Å, so that form isn't a level layer.", "energies_eV": {"heaped less flat, for the whole cluster (positive if flat is lower)": {"PBEsol": 0.51, "r²SCAN+rVV10": 0.83, "RPBE": 1.01}, "binding per atom, against lone adatoms": {"PBEsol": 0.22, "r²SCAN+rVV10": 0.0, "RPBE": 0.14}, "binding of the last atom, against a lone adatom": {"PBEsol": -0.01, "r²SCAN+rVV10": 0.13, "RPBE": 0.44}, "energy per atom over the bulk metal": {"PBEsol": -0.96, "r²SCAN+rVV10": -1.21, "RPBE": -0.89}, "binding per atom, against free atoms": {"PBEsol": 4.77, "r²SCAN+rVV10": 4.95, "RPBE": 4.05}, "binding against two clusters, of 3 and 2 atoms": {"PBEsol": -0.73, "r²SCAN+rVV10": -0.49, "RPBE": -0.05}}, "agreement_on_the_sign": {"heaped less flat, for the whole cluster (positive if flat is lower)": "all 3 methods agree", "binding per atom, against lone adatoms": "too close to tell, as a value is within 0.04 eV of zero"}, "reacted_over_the_lowest_intact_in_PBEsol_eV": -4.46, "structures_in_PBEsol": {"surface_cell_ang": [[11.25, 0.0], [-4.16, 10.45]], "flat": {"shape": "three-dimensional", "raised_atoms": 0, "distances_between_neighbours_ang": [2.62, 2.62, 2.62, 2.62, 3.04, 3.04], "each_atom's_nearest_in_the_slab_ang": ["Ru 2.87, O 3.24, O 3.24", "O 1.84, O 1.88, O 1.91", "O 1.84, O 1.88, O 1.91", "O 1.84, O 1.88, O 1.91", "O 1.84, O 1.88, O 1.91"], "heights_over_the_clean_slab's_highest_atom_but_H_ang": [1.76, 0.72, 0.72, 0.72, 0.72], "largest_move_of_a_slab_atom_but_H_ang": 0.42, "bader_charge_e": 6.89, "atoms'_Hirshfeld_moments_muB": [0.0, 0.0, 0.0, 0.0, 0.0], "moment_of_the_cell_muB": 3.7, "work_function_eV": 4.49, "binding_within_the_cluster_lifted_off_and_frozen_eV": 8.74, "binding_of_that_frozen_cluster_to_the_slab_eV": 15.13, "distance_to_its_periodic_image_ang": 6.8, "atoms_from_its_middle_ang": ["Al 0.00 0.00 0.83", "Al -2.31 -0.70 -0.21", "Al 2.31 0.70 -0.21", "Al 0.21 -2.40 -0.21", "Al -0.21 2.40 -0.21"], "nearest_slab_atoms_ang": ["O 0.75 -4.08 -0.70", "O 4.07 0.81 -0.70", "O -4.07 -0.81 -0.70", "O -0.76 4.08 -0.70", "O -1.64 -2.42 -0.58", "O 1.64 2.42 -0.58", "O -0.62 1.90 -2.00", "O -1.99 -0.13 -2.00", "O 1.99 0.13 -2.00", "O 0.62 -1.90 -2.00", "Ru 3.10 1.82 -2.20", "Ru -0.55 -3.55 -2.20", "Ru 0.55 3.55 -2.20", "Ru -3.10 -1.82 -2.20", "Ru 0.00 0.00 -2.04", "Ru -2.66 1.81 -2.15", "Ru 2.66 -1.81 -2.15"]}, "heaped": {"shape": "three-dimensional", "raised_atoms": 1, "distances_between_neighbours_ang": [2.47, 2.58, 2.65, 2.79, 2.86, 2.99], "each_atom's_nearest_in_the_slab_ang": ["Ru 3.05, O 3.36, O 3.48", "O 1.85, O 1.87, O 1.90", "O 1.78, O 1.89", "O 1.79, O 1.88", "O 1.76, O 1.85"], "heights_over_the_clean_slab's_highest_atom_but_H_ang": [1.89, 0.67, 0.59, 0.6, 0.64], "largest_move_of_a_slab_atom_but_H_ang": 0.39, "atoms'_Hirshfeld_moments_muB": [0.0, 0.0, 0.0, 0.0, 0.0], "moment_of_the_cell_muB": 0.0, "work_function_eV": 4.55, "binding_within_the_cluster_lifted_off_and_frozen_eV": 9.04, "binding_of_that_frozen_cluster_to_the_slab_eV": 14.32, "distance_to_its_periodic_image_ang": 6.4, "atoms_from_its_middle_ang": ["Al -0.10 0.25 1.01", "Al -0.63 2.54 -0.21", "Al 2.13 0.13 -0.29", "Al 0.60 -2.21 -0.27", "Al -2.00 -0.72 -0.24"], "nearest_slab_atoms_ang": ["O -2.36 -2.36 -0.73", "O 3.67 0.94 -0.65", "O 0.36 -3.94 -0.65", "O 1.09 2.82 -0.80", "O -2.51 0.08 -1.83", "O -1.29 4.24 -0.66", "O 0.11 -1.72 -2.03", "O 1.52 0.34 -2.07", "O -1.11 2.10 -2.00", "Ru 0.01 3.81 -2.16", "Ru 2.20 -1.64 -2.12", "Ru -0.44 0.21 -2.02", "Ru 2.56 2.03 -2.06", "Ru -3.70 -1.58 -2.08", "Ru -1.06 -3.33 -2.04", "O -4.82 -0.62 -0.87", "O 2.71 -3.51 -1.90", "O 4.11 -1.41 -1.98", "Ru -3.15 2.00 -2.11"]}, "reacted": {"shape": "a line", "distances_between_neighbours_ang": [3.17, 3.17, 3.31, 3.31], "each_atom's_nearest_in_the_slab_ang": ["O 1.80, O 1.82, O 1.85", "O 1.80, O 1.80, O 1.86", "O 1.80, O 1.80, O 1.87", "O 1.80, O 1.80, O 1.86", "O 1.80, O 1.82, O 1.85"], "heights_over_the_clean_slab's_highest_atom_but_H_ang": [0.4, 0.51, 0.55, 0.51, 0.4], "slab_bonds_parted": {"O–Ru": 8}, "largest_move_of_a_slab_atom_but_H_ang": 2.45, "bader_charge_e": 11.1, "atoms'_Hirshfeld_moments_muB": [0.0, 0.0, 0.0, 0.0, 0.0], "moment_of_the_cell_muB": 4.3, "work_function_eV": 4.2, "distance_to_its_periodic_image_ang": 5.7, "atoms_from_its_middle_ang": ["Al 5.35 -3.65 -0.07", "Al 2.64 -1.75 0.03", "Al -0.02 -0.03 0.08", "Al -2.60 1.81 0.03", "Al -5.37 3.62 -0.07"], "nearest_slab_atoms_ang": ["O 0.89 -1.55 0.38", "O -1.76 0.25 0.38", "O -5.52 5.40 -0.28", "O 7.06 -3.12 -0.28", "O 3.63 -3.23 0.33", "O -4.34 2.18 0.33", "O -5.27 3.31 -1.90", "O 5.02 -3.67 -1.90", "O 2.42 -1.95 -1.80", "O -2.70 1.53 -1.80", "O -0.17 -0.25 -1.77", "Ru 0.98 1.44 -1.64", "Ru 3.54 -0.23 -1.69", "Ru -1.52 3.20 -1.70", "Ru -4.07 4.91 -1.76", "Ru 6.07 -1.96 -1.75", "Ru 5.61 -5.65 -1.65", "Ru -7.33 3.12 -1.65", "Ru -4.71 1.41 -1.73", "Ru 3.05 -3.86 -1.73", "Ru 0.41 -2.16 -1.70", "Ru -2.16 -0.42 -1.70", "O -6.64 1.28 -1.49", "O 3.64 -5.69 -1.50", "O -4.11 -0.45 -1.54", "O 1.10 -3.99 -1.54", "O -1.55 -2.29 -1.47", "O -7.88 4.98 -1.55"]}}, "lone_adatom": {"binding_against_the_free_atom_eV": {"PBEsol": 4.56, "r²SCAN+rVV10": 4.95, "RPBE": 3.91}, "in_PBEsol": {"each_atom's_nearest_in_the_slab_ang": ["O 1.84, O 1.84, O 1.92"], "heights_over_the_clean_slab's_highest_atom_but_H_ang": [0.76], "largest_move_of_a_slab_atom_but_H_ang": 0.26, "bader_charge_e": 1.78, "atoms'_Hirshfeld_moments_muB": [-0.6], "moment_of_the_cell_muB": 4.8, "work_function_eV": 4.99}}, "free_atom's_unpaired_electrons": {"PBEsol": 1.0, "r²SCAN+rVV10": 1.0, "RPBE": 1.0}, "bulk_metal_cohesive_energy_eV": {"PBEsol": 3.81, "r²SCAN+rVV10": 3.74, "RPBE": 3.16}, "clean_slab_in_PBEsol": {"work_function_eV": 5.39}, "other_runs": "Those of the lone adatom, the clean slab and the other references are in this pair's record of two atoms, and each smaller cluster's in its own.", "notes_on_the_results": {"doubts": ["With 4 and 5 Al a learned potential gave a lower structure that came too near its periodic image, such as an endless chain, so a larger cell may hold a lower and longer shape.", "With 2, 3, 4 and 5 Al a reacted structure lies lower in PBEsol, so the intact ones that the energies use are only metastable.", "The clean slab is magnetic in PBEsol, r²SCAN+rVV10 and RPBE, which may be an artefact, and the energies there include whatever of that magnetism the metal quenches."]}, "run_times": ["relaxations with a learned potential, and not DFT, 5 runs (113 atoms): 2 to 39 s each on one shared H100.", "search for a cluster's structures on the learned potential PET-MAD-S v1.6.0 (113 atoms): 1,985 s on 8 vCPUs (AMD EPYC).", "search for a cluster's structures on the learned potential PET-OMat-S v1.0.0 (113 atoms): 897 s on 8 vCPUs (AMD EPYC).", "PBEsol points of a first look at a cluster, in the DFT code, 12 runs (113 atoms): 101 to 297 s each on 16 vCPUs (AMD EPYC, AMD EPYC 9755, Intel Xeon, Intel Xeon 6975P-C, Intel Xeon Platinum 8488C).", "PBEsol points of a first look at a cluster (first steps chosen on PET-MAD-S v1.6.0, corrected to them), in the DFT code, 5 runs (113 atoms): 117 to 535 s each on 16 vCPUs (AMD EPYC, AMD EPYC 9755, Intel Xeon, Intel Xeon 6975P-C).", "PBEsol points of a first look at a cluster (first steps chosen on PET-OMat-S v1.0.0, corrected to them), in the DFT code, 7 runs (113 atoms): 108 to 267 s each on 16 vCPUs (AMD EPYC, AMD EPYC 9755, Intel Xeon).", "PBEsol points that relax a cluster (first steps chosen on PET-OMat-S v1.0.0, corrected to them), in the DFT code, 3 runs (113 atoms): 105 to 474 s each on 16 vCPUs (AMD EPYC, Intel Xeon).", "PBEsol points that relax a cluster, in the DFT code, 5 runs (113 atoms): 267 to 1,040 s each on 16 vCPUs (AMD EPYC, Intel Xeon).", "PBEsol points that relax a cluster, with the search for lower states (first steps chosen on PET-MAD-S v1.6.0, corrected to them), in the DFT code (113 atoms): 482 s on 32 vCPUs (AMD EPYC).", "PBEsol points that relax a cluster, with the search for lower states, in the DFT code, 2 runs (113 atoms): 1,025 to 1,075 s each on 32 vCPUs (AMD EPYC).", "PBEsol points that relax a cluster, with the search for lower states (first steps chosen on PET-OMat-S v1.0.0, corrected to them), in the DFT code, 2 runs (113 atoms): 816 to 1,776 s each on 32 vCPUs (Intel Xeon).", "r²SCAN+rVV10 points that relax a cluster, with the search for lower states (first steps chosen on PET-MAD-S v1.6.0, corrected to them), in the DFT code (113 atoms): 936 s on 32 vCPUs (Intel Xeon).", "RPBE points that relax a cluster, with the search for lower states (first steps chosen on PET-MAD-S v1.6.0, corrected to them), in the DFT code (113 atoms): 557 s on 32 vCPUs (AMD EPYC).", "PBEsol single points of a cluster lifted off its slab, with the search for lower states, in the DFT code, 2 runs (5 atoms): 43 to 54 s each on 8 vCPUs (Intel Xeon).", "r²SCAN+rVV10 points that relax a cluster, with the search for lower states, in the DFT code (113 atoms): 1,029 s on 32 vCPUs (AMD EPYC).", "RPBE points that relax a cluster, with the search for lower states, in the DFT code (113 atoms): 1,319 s on 32 vCPUs (AMD EPYC)."]}